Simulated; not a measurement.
{"formula": "La2Tc2Br", "space_group": "P6_3/mmc", "property": "orbital make-up of the electronic states", "method": {"name": "r²SCAN+rVV10, with Löwdin's projections of the states", "program": "our DFT code", "known_error": "In our tests on 61 crystals, our DFT code and VASP agreed within 0.05 eV on a centre and 1 point on a share nine times in ten, but another choice of orbitals often changes a share by 10 to 60% of itself, and typically moves a centre by 0.1 eV, or by 0.3 for an early metal's d and 0.7 for a metal's p."}, "notes": ["Our DFT code projects the states on free atoms' orbitals, made orthogonal by Löwdin's method, and our own script averages over energy, so counts and shares are approximate.", "A shell's centre is the mean energy of the middle 80% of its filled states, over all its element's atoms, and its marks are the means around their 10% and 90% points. Its count includes its share of the bonds, so a formally empty shell has one too.", "Energies are from the Fermi level, and states are counted down to −12 eV, or −17 for La 5d and Br 4p. A shell may have gaps between its marks, so its centre is a mean and needn't be a level. Weight in a distant band can pull a mark far out, and the centre too.", "Densities of states are of both spins, and are converged to about 5%, except beside narrow peaks and in dips. Those at the Fermi level are averaged over about 0.1 eV, so beside a steep edge they take in its tail.", "The rest of the states lies in shells that aren't named, such as most elements' outer s, or in no orbital, as between the atoms. Most metals' empty p shells aren't projected on, so their neighbours' counts and shares take in part of that weight.", "The d shell of La is wide enough to take in part of the neighbours' states, so its weight in the filled states and at the Fermi level can be too high.", "The f shell of La is empty in the free atom, so its count is mixed in from other states, and its weight in the filled states and at the Fermi level depends much on the projection.", "These states are calculated without spin–orbit coupling, which would split Br 4p."], "structure": {"cell": {"a": 4.127, "c": 17.778}, "sites": [["La", "4e", 0, 0, 0.118], ["Tc", "4f", "1/3", "2/3", 0.5179], ["Br", "2c", "1/3", "2/3", 0.25]], "relaxed_in": "r²SCAN+rVV10", "starting_structure": "a guess, made by putting other elements into another crystal's structure, and relaxing or resizing it with learned potentials"}, "values": {"filled_shells": {"La 5d": {"electrons_per_atom": 2.1, "centre_eV": -2.27, "lower_mark_eV": -5.3, "upper_mark_eV": -0.6}, "La 4f": {"electrons_per_atom": 0.2, "centre_eV": -2.08, "lower_mark_eV": -4.4, "upper_mark_eV": -0.5}, "Tc 4d": {"electrons_per_atom": 6.1, "centre_eV": -2.63, "lower_mark_eV": -4.0, "upper_mark_eV": -1.0}, "Br 4p": {"electrons_per_atom": 5.3, "centre_eV": -5.92, "lower_mark_eV": -6.4, "upper_mark_eV": -5.1}}, "states_at_the_fermi_level_per_eV_per_atom": 0.45, "mean_states_per_eV_per_atom_in_ranges_from_the_fermi_level": {"−1.5 to 0 eV": 0.69, "−0.3 to 0 eV": 0.34, "0 to 0.3 eV": 0.72, "0 to 1.5 eV": 1.09}, "shares_at_the_fermi_level_percent": {"La 5d": 49, "Tc 4d": 30, "La 4f": 4, "Br 4p": 1, "the rest": 16}, "states_at_the_fermi_level_per_eV_per_atom_of_its_element": {"La 5d": 0.55, "La 4f": 0.045, "Tc 4d": 0.34, "Br 4p": 0.018}}, "ground_state": {"method": "r²SCAN+rVV10", "program": "our DFT code", "energy_above_hull_meV_per_atom": 0, "magnetic_order": "none"}, "notes_on_the_results": {"notes": ["Within 1.5 eV of the Fermi level the density of states, per eV and atom and averaged over about 0.1 eV, is highest (1.59) at +0.90 eV. Within 1.5 eV of the Fermi level it is lowest (0.34) at −0.15 eV."]}, "run_times": {"this_property": ["Our DFT code, r²SCAN+rVV10 single point with density of states (10 atoms, 300 k-points, 1,296-point k-mesh for the density of states): 35 s on 16 vCPUs (Intel Xeon)."]}}